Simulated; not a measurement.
{"material": "R-3c Ni₃C(01-12) on P-1 HfZrO₄(101) [baddeleyite (-101)]", "family": "metals on semiconductors and insulators", "design": {"substrate": "HfZrO4", "film": "Ni3C", "fit": 1}, "method": "One abrupt interface between two stoichiometric slabs in vacuum, at 0 K, with the film strained to the substrate. Indices are on the axes of each space group's standard setting. Each crystal was relaxed beforehand in r²SCAN+rVV10 in VASP. The learned potential PET-MAD ranked its faces and endings, and with D3 chose the arrangement, and but for magnetic metals and some other magnets set the film's thinning and inner displacements and each slab's far face, which DFT holds as they are. r²SCAN+rVV10 in our DFT code (PAW, 480 eV, dipole correction) relaxed up to 6 Å on each side of the interface, and the same atoms of each slab alone, for up to three pairs of endings. The values are those of the pair with the highest work of separation less the cost of its two cuts, which is the potential's less what the bare slabs gain in DFT. Band edges are those of the unstrained bulk crystals in HSE06, plus any spin–orbit shift from r²SCAN in VASP, lined up by the atoms' potentials in each slab's middle, and followed to the interface along any field there.", "check_against_measurements": {"summary": "The barriers were compared with published measurements on 249 pairs, whatever face was measured and with a pair's two barriers related by its measured gap, and were 0.45 eV off for electrons and 0.53 for holes (root mean square), with the largest misses on wide gaps. Their differences between two substrates under one metal beat predicting none, though for electrons only narrowly without the gaps of over 5 eV, but those between two metals on one substrate didn't: they were 0.44 eV off against 0.38, though 70% of those measured at 0.2 eV or more had the right sign. The works were compared with those of 62 pairs, mostly from liquid drops on ceramics or glass and then raised by 28% (the median by which the solid metals' calculated surface energies exceed their liquids' measured surface tensions), and were 0.76 J/m² too high on average, most of all on nitrides, SiC and diamond, and their differences were worse than predicting none (1.04 against 0.54 J/m²). The dipole is unchecked. Where two metals' barriers were calculated to differ by 0.65 eV or more, the measured difference was typically a third of that, so a ranking of metals is the calculation's, and may not hold in real contacts. The 25 electron barriers that were calculated at 0.6 eV or less, with 1.5 eV or more for holes, were 0.5 eV too low on average. About a fifth of the library was added after this comparison: most of its magnets, ordered alloys and semimetals, every crystal of over 24 atoms, and those with Pr, Nd or a noble gas. Eleven electron barriers with those metals, seven of them Cr's, were then 0.77 eV off, or 0.43 without Cr on BN, which was 2.2 eV too low. Three more were stopped unfinished.", "properties": {"electron barrier": {"bar": "missed, with an error in a change of substrate of 0.63 eV, against a bar of 0.40 and 1.31 for predicting no change", "least_change_taken_as_resolved": "0.65 eV"}, "hole barrier": {"bar": "missed, with an error in a change of substrate of 0.80 eV, against a bar of 0.40 and 1.71 for predicting no change", "least_change_taken_as_resolved": "0.8 eV"}}, "failed": {"a barrier's change between two metals on one substrate": "an error of 0.44 eV, against a bar of 0.40 and 0.38 for predicting no change", "work of separation": "an error in a change of 1.04 J/m², against a bar of 0.45 and 0.54 for predicting no change"}}, "known_limit": "Against measurements of liquid metals on crystals with a gap, this method's works of separation did worse than predicting no change. They are those of ideal, clean faces, and can be many times the measured ones, above all on diamond, SiC and nitrides.", "warnings": ["Under this face, HfZrO₄'s ordered cell has planes with unlike shares of Hf and Zr, where a random alloy's are alike. So its bare levels and the values belong to this ordering and ending, and needn't be the alloy's.", "HfZrO₄ is a small ordered cell, which stands for a crystal whose mixed atoms are usually disordered. Its gap and band edges may differ from a random one's by a few tenths of an eV.", "Nothing tests how far the two crystals would react in time, or whether this interface could be grown. Other faces, endings or oxygen contents can give very different values."], "caution": "Some of these results are doubtful; see the notes after them.", "substrate": {"formula": "HfZrO4", "space_group": "P-1", "lattice_lengths_A": [5.118, 5.194, 5.295], "face": "(101)", "cells_in_the_ending": 1, "outer_planes_before_relaxing": "O, HfO at 0.7 Å, HfO at 1.1 Å, O₂ at 1.9 Å (the cut goes through a plane of O₂, and leaves it partly filled, with O)", "on_the_relaxed_bare_face": "each element's outermost atom lies at a depth of 0.0 Å for O, 1.0 Å for Hf and 2.6 Å for Zr", "hse06_gap_eV": 5.37, "r2scan_rvv10_gap_without_spin_orbit_coupling_eV": 4.29, "spin_orbit_coupling_included": true, "bare_ionisation_energy_eV": 7.59, "bare_electron_affinity_eV": 2.22}, "film": {"formula": "Ni3C", "space_group": "R-3c", "lattice_lengths_A": [4.548, 4.548, 12.779], "face": "(01-12)", "cells_in_the_ending": 1, "outer_planes_before_relaxing": "Ni₂, Ni₂ at 1.1 Å, C₂ at 1.7 Å, Ni₂ at 2.3 Å", "on_the_relaxed_bare_face": "each element's outermost atom lies at a depth of 0.0 Å for Ni and 1.5 Å for C", "note": "The lattice lengths are the unstrained crystal's, and the bare levels the strained film's.", "bare_work_function_eV": 4.57}, "fit": "3 cells of Ni₃C(01-12) on 2 of HfZrO₄(101), with [01-1-1] along [010], in 70.0 Å² and 216 atoms; the film is strained by +3.8% and −1.2% in the plane and −0.7% along its normal", "values": {"electron_barrier_eV": 1.69, "hole_barrier_eV": 3.68, "work_of_separation_J_per_m2": 1.76, "shortest_distance_across_A": 1.87, "interface_dipole_eV": 0.65}, "standard_errors": {"work_of_separation_J_per_m2": 0.03, "electron_barrier_eV": 0.04, "hole_barrier_eV": 0.04, "interface_dipole_eV": 0.03}, "definitions": {"electron_barrier_eV": "The substrate's conduction edge less the Fermi level.", "hole_barrier_eV": "The Fermi level less the substrate's valence edge.", "work_of_separation_J_per_m2": "The energy to part the interface into two relaxed slabs, with the film still strained.", "shortest_distance_across_A": "The shortest distance between an atom of the substrate and one of the film.", "interface_dipole_eV": "How far joining raises the film's levels against the substrate's, from where a common vacuum level puts them.", "standard_errors": "Rough allowances for tied endings, a field in a slab, charge in r²SCAN's bands or a semimetal's gap on the k-mesh. They aren't statistical, and leave out the method's own error."}, "search": ["the learned potential PET-MAD, with D3's dispersion, relaxed 64 placings of 4 pairs of endings, and has a work of separation of 1.80 J/m² for this one", "HfZrO₄ ends, before relaxing and in one cell of its face, in O, HfO at 0.7 Å, HfO at 1.1 Å, O₂ at 1.9 Å (the cut goes through a plane of O₂, and leaves it partly filled, with O)", "Ni₃C ends, before relaxing and in one cell of its face, in Ni₂, Ni₂ at 1.1 Å, C₂ at 1.7 Å, Ni₂ at 2.3 Å", "HfZrO₄'s indices are on its ordered cell's axes, and its (101) is the (-101) face of its parent baddeleyite"], "other_endings": ["in the same DFT with HfZrO₄ ending in O, ZrO at 0.7 Å, ZrO at 1.1 Å, O₂ at 1.9 Å (the cut goes through a plane of O₂, and leaves it partly filled, with O), which ranks 0.06 J/m² behind: electron barrier 1.76 eV, hole barrier 3.60 eV, dipole +0.70 eV and work of separation 1.70 J/m², with a bare ionisation energy of 7.47 eV for HfZrO₄ and Ni–O nearest across (its joined cell's furthest atom, of Ni, moved 0.66 Å)", "in the same DFT with Ni₃C ending in Ni₂, C₂ at 0.6 Å, Ni₂ at 1.2 Å, Ni₂ at 2.3 Å, which ranks 0.67 J/m² behind: electron barrier 2.20 eV, hole barrier 3.16 eV, dipole +0.50 eV and work of separation 1.09 J/m², with a bare work function of 4.93 eV for Ni₃C and Ni–O nearest across (its joined cell's furthest atom, of Ni, moved 0.40 Å)", "another pair of endings ties with the first, in this ranking or in the potential's alone, so its values could have come first"], "bonding": "shortest distance across 1.87 Å (Ni–O, the film's atom first); contacts within 1.17 times their covalent radii and 0.7 Å of both atoms' shortest: Ni–O 10.0 per nm² at 1.87–2.15 Å, Ni–Hf 2.9 per nm² at 2.58–2.86 Å", "structure": {"cell_A": [[5.194, 0.0, 0.0], [0.002, 13.476, 0.0], [0.0, 0.0, 46.08]], "symbols": "O Zr O O Zr O O Hf O O Hf O O Zr O O Zr O O Hf O O Hf O O Zr O O Zr O O Hf O O Hf O O Zr O O Zr O O Hf O O Hf O O Zr O O Zr O O Hf O O Hf O O Zr O O Zr O O Hf O O Hf O O Zr O O Zr O O Hf O O Hf O O Zr O O Zr O O Hf O O Hf O O Zr O O Zr O O Hf O O Hf O O Zr O O Zr O O Hf O O Hf O Ni Ni C C Ni Ni Ni Ni Ni Ni C C Ni Ni Ni Ni Ni Ni C C Ni Ni Ni Ni Ni Ni C C Ni Ni Ni Ni Ni Ni C C Ni Ni Ni Ni Ni Ni C C Ni Ni Ni Ni Ni Ni C C Ni Ni Ni Ni Ni Ni C C Ni Ni Ni Ni Ni Ni C C Ni Ni Ni Ni Ni Ni C C Ni Ni Ni Ni Ni Ni C C Ni Ni Ni Ni Ni Ni C C Ni Ni Ni Ni", "substrate_atoms": 120, "positions_from_the_learned_potential_A": [[4.85, 0.86, 6.65], [5.08, 5.8, 7.59], [4.02, 3.84, 7.57], [1.3, 4.19, 7.79], [0.15, 2.32, 7.97], [1.01, 0.34, 8.64], [3.56, 6.02, 8.82], [2.81, 4.04, 9.27], [3.92, 2.04, 9.48], [1.41, 2.52, 9.81], [2.45, 0.57, 10.02], [1.79, 5.34, 10.55], [4.36, 4.21, 10.74], [5.02, 2.32, 11.4], [3.99, 0.32, 11.55], [1.32, 0.79, 11.8], [0.27, 5.52, 11.91], [0.92, 3.59, 12.58], [3.5, 2.49, 12.77], [2.85, 0.53, 13.38], [3.89, 5.29, 13.53], [1.4, 5.77, 13.78], [2.43, 3.79, 13.93], [1.78, 1.84, 14.54], [4.37, 0.73, 14.73], [5.01, 5.52, 15.38], [3.96, 3.54, 15.52], [1.31, 4.02, 15.76], [0.26, 2.03, 15.9], [0.9, 0.09, 16.55], [3.49, 5.72, 16.74], [2.84, 3.77, 17.35], [3.88, 1.78, 17.5], [1.38, 2.27, 17.75], [2.42, 0.28, 17.9], [1.77, 5.07, 18.51], [4.35, 3.96, 18.7], [5.0, 2.02, 19.35], [3.95, 0.03, 19.49], [1.3, 0.51, 19.73], [0.25, 5.27, 19.87], [0.89, 3.32, 20.51], [3.48, 2.21, 20.71], [2.83, 0.25, 21.32], [3.86, 5.04, 21.45], [1.36, 5.51, 21.71], [2.41, 3.51, 21.82], [1.73, 1.59, 22.46], [4.27, 0.44, 22.8], [5.01, 5.24, 23.25], [3.99, 3.28, 23.39], [1.35, 3.77, 23.7], [0.26, 1.77, 23.89], [1.0, 6.53, 24.34], [3.73, 5.36, 24.86], [2.81, 3.48, 25.18], [3.88, 1.68, 25.47], [1.36, 2.05, 25.68], [2.45, 0.13, 25.81], [1.89, 4.79, 26.47], [4.85, 7.59, 6.65], [5.08, 12.54, 7.59], [4.02, 10.57, 7.57], [1.3, 10.93, 7.79], [0.15, 9.06, 7.97], [1.02, 7.08, 8.64], [3.56, 12.76, 8.82], [2.81, 10.78, 9.27], [3.92, 8.78, 9.48], [1.41, 9.25, 9.81], [2.45, 7.31, 10.02], [1.79, 12.08, 10.55], [4.36, 10.95, 10.74], [5.03, 9.06, 11.4], [3.99, 7.06, 11.55], [1.32, 7.52, 11.8], [0.27, 12.26, 11.91], [0.92, 10.33, 12.58], [3.5, 9.22, 12.77], [2.85, 7.27, 13.38], [3.89, 12.03, 13.53], [1.4, 12.51, 13.78], [2.43, 10.53, 13.93], [1.78, 8.58, 14.54], [4.37, 7.47, 14.73], [5.01, 12.26, 15.38], [3.96, 10.28, 15.52], [1.31, 10.75, 15.76], [0.26, 8.77, 15.9], [0.9, 6.83, 16.55], [3.49, 12.46, 16.74], [2.84, 10.5, 17.35], [3.88, 8.52, 17.5], [1.38, 9.01, 17.75], [2.42, 7.02, 17.9], [1.77, 11.81, 18.51], [4.36, 10.7, 18.7], [5.0, 8.75, 19.35], [3.95, 6.77, 19.49], [1.3, 7.25, 19.73], [0.25, 12.01, 19.87], [0.89, 10.06, 20.51], [3.48, 8.95, 20.71], [2.81, 7.02, 21.3], [3.88, 11.75, 21.52], [1.37, 12.23, 21.75], [2.39, 10.25, 21.87], [1.69, 8.34, 22.46], [4.24, 7.17, 22.78], [5.0, 12.0, 23.36], [3.94, 10.01, 23.53], [1.33, 10.49, 23.79], [0.21, 8.48, 23.91], [1.02, 13.32, 24.44], [3.7, 12.17, 24.92], [2.78, 10.14, 25.33], [3.85, 8.26, 25.54], [1.34, 8.67, 25.67], [2.4, 6.66, 25.73], [1.88, 11.63, 26.45], [3.58, 5.72, 39.43], [0.98, 4.89, 39.43], [2.66, 4.14, 39.15], [0.06, 1.98, 39.15], [1.71, 2.66, 38.6], [4.3, 3.45, 38.6], [5.01, 5.67, 37.42], [2.42, 4.94, 37.42], [0.53, 3.45, 36.36], [3.13, 2.67, 36.35], [4.77, 1.95, 35.77], [2.17, 4.18, 35.77], [3.81, 4.92, 35.2], [1.21, 5.69, 35.2], [1.91, 3.4, 34.12], [4.52, 2.74, 34.12], [2.65, 5.69, 33.03], [0.05, 4.92, 33.03], [1.68, 4.2, 32.43], [4.29, 1.96, 32.46], [0.72, 2.7, 31.86], [3.33, 3.47, 31.88], [4.01, 5.68, 30.7], [1.45, 4.95, 30.74], [4.73, 3.51, 29.61], [2.21, 2.71, 29.72], [3.81, 1.94, 29.11], [1.2, 4.15, 29.02], [2.89, 4.93, 28.43], [0.34, 5.79, 28.56], [1.16, 3.17, 27.46], [3.89, 2.24, 27.33], [3.58, 10.21, 39.43], [0.98, 9.38, 39.43], [2.66, 8.63, 39.15], [0.06, 6.47, 39.15], [1.71, 7.16, 38.6], [4.3, 7.94, 38.6], [5.01, 10.16, 37.42], [2.42, 9.43, 37.42], [0.53, 7.95, 36.36], [3.13, 7.16, 36.35], [4.77, 6.44, 35.77], [2.17, 8.67, 35.77], [3.81, 9.42, 35.2], [1.22, 10.19, 35.2], [1.91, 7.89, 34.12], [4.52, 7.23, 34.12], [2.65, 10.19, 33.03], [0.05, 9.42, 33.03], [1.69, 8.66, 32.48], [4.28, 6.41, 32.41], [0.74, 7.14, 31.89], [3.32, 7.92, 31.88], [4.03, 10.12, 30.87], [1.44, 9.48, 30.86], [4.8, 7.93, 29.78], [2.21, 7.15, 29.63], [3.84, 6.5, 28.92], [1.23, 8.69, 29.2], [2.87, 9.45, 28.72], [0.22, 10.22, 28.76], [1.11, 8.14, 27.49], [3.95, 7.7, 27.51], [3.58, 1.22, 39.43], [0.98, 0.4, 39.43], [2.66, 13.13, 39.15], [0.06, 10.96, 39.15], [1.71, 11.65, 38.6], [4.3, 12.44, 38.6], [5.01, 1.18, 37.42], [2.42, 0.45, 37.42], [0.53, 12.44, 36.36], [3.13, 11.65, 36.35], [4.77, 10.93, 35.77], [2.17, 13.16, 35.77], [3.81, 0.43, 35.2], [1.21, 1.2, 35.2], [1.91, 12.38, 34.12], [4.52, 11.72, 34.12], [2.65, 1.2, 33.03], [0.04, 0.43, 33.03], [1.69, 13.17, 32.49], [4.28, 10.93, 32.49], [0.73, 11.66, 31.94], [3.35, 12.46, 31.95], [4.0, 1.19, 30.81], [1.48, 0.51, 30.86], [4.7, 12.5, 29.81], [2.15, 11.67, 29.86], [3.78, 10.98, 29.23], [1.19, 13.15, 29.22], [2.81, 0.38, 28.61], [0.36, 1.26, 28.76], [0.71, 12.34, 27.69], [3.48, 11.61, 27.57]], "relaxed_positions_A": [[4.85, 0.86, 6.65], [5.08, 5.8, 7.59], [4.02, 3.84, 7.57], [1.3, 4.19, 7.79], [0.15, 2.32, 7.97], [1.01, 0.34, 8.64], [3.56, 6.02, 8.82], [2.81, 4.04, 9.27], [3.92, 2.04, 9.48], [1.41, 2.52, 9.81], [2.45, 0.57, 10.02], [1.79, 5.34, 10.55], [4.36, 4.21, 10.74], [5.02, 2.32, 11.4], [3.99, 0.32, 11.55], [1.32, 0.79, 11.8], [0.27, 5.52, 11.91], [0.92, 3.59, 12.58], [3.5, 2.49, 12.77], [2.85, 0.53, 13.38], [3.89, 5.29, 13.53], [1.4, 5.77, 13.78], [2.43, 3.79, 13.93], [1.78, 1.84, 14.54], [4.37, 0.73, 14.73], [5.01, 5.52, 15.38], [3.96, 3.54, 15.52], [1.31, 4.02, 15.76], [0.26, 2.03, 15.9], [0.9, 0.09, 16.55], [3.49, 5.72, 16.74], [2.84, 3.77, 17.35], [3.88, 1.78, 17.5], [1.38, 2.27, 17.75], [2.42, 0.28, 17.9], [1.77, 5.07, 18.51], [4.35, 3.96, 18.7], [5.0, 2.02, 19.35], [3.95, 0.03, 19.49], [1.3, 0.51, 19.73], [0.25, 5.27, 19.87], [0.89, 3.32, 20.51], [3.48, 2.21, 20.71], [2.83, 0.26, 21.35], [3.86, 5.03, 21.44], [1.37, 5.5, 21.7], [2.41, 3.51, 21.84], [1.74, 1.58, 22.46], [4.29, 0.44, 22.77], [5.0, 5.24, 23.26], [3.98, 3.28, 23.39], [1.33, 3.76, 23.7], [0.25, 1.76, 23.9], [1.0, 6.52, 24.34], [3.7, 5.37, 24.84], [2.81, 3.48, 25.19], [3.87, 1.67, 25.45], [1.36, 2.04, 25.67], [2.44, 0.11, 25.82], [1.87, 4.79, 26.45], [4.85, 7.59, 6.65], [5.08, 12.54, 7.59], [4.02, 10.57, 7.57], [1.3, 10.93, 7.79], [0.15, 9.06, 7.97], [1.02, 7.08, 8.64], [3.56, 12.76, 8.82], [2.81, 10.78, 9.27], [3.92, 8.78, 9.48], [1.41, 9.25, 9.81], [2.45, 7.31, 10.02], [1.79, 12.08, 10.55], [4.36, 10.95, 10.74], [5.03, 9.06, 11.4], [3.99, 7.06, 11.55], [1.32, 7.52, 11.8], [0.27, 12.26, 11.91], [0.92, 10.33, 12.58], [3.5, 9.22, 12.77], [2.85, 7.27, 13.38], [3.89, 12.03, 13.53], [1.4, 12.51, 13.78], [2.43, 10.53, 13.93], [1.78, 8.58, 14.54], [4.37, 7.47, 14.73], [5.01, 12.26, 15.38], [3.96, 10.28, 15.52], [1.31, 10.75, 15.76], [0.26, 8.77, 15.9], [0.9, 6.83, 16.55], [3.49, 12.46, 16.74], [2.84, 10.5, 17.35], [3.88, 8.52, 17.5], [1.38, 9.01, 17.75], [2.42, 7.02, 17.9], [1.77, 11.81, 18.51], [4.36, 10.7, 18.7], [5.0, 8.75, 19.35], [3.95, 6.77, 19.49], [1.3, 7.25, 19.73], [0.25, 12.01, 19.87], [0.89, 10.06, 20.51], [3.48, 8.95, 20.71], [2.81, 7.02, 21.33], [3.88, 11.75, 21.5], [1.38, 12.23, 21.73], [2.4, 10.25, 21.89], [1.7, 8.33, 22.46], [4.25, 7.17, 22.77], [5.01, 11.99, 23.36], [3.94, 10.0, 23.51], [1.32, 10.48, 23.78], [0.21, 8.48, 23.92], [1.01, 13.32, 24.42], [3.67, 12.17, 24.87], [2.79, 10.13, 25.33], [3.87, 8.26, 25.53], [1.36, 8.66, 25.65], [2.39, 6.65, 25.75], [1.87, 11.62, 26.41], [3.55, 5.73, 39.47], [0.95, 4.9, 39.46], [2.63, 4.16, 39.18], [0.04, 1.99, 39.18], [1.68, 2.68, 38.63], [4.27, 3.47, 38.63], [4.99, 5.69, 37.45], [2.39, 4.96, 37.46], [0.5, 3.47, 36.39], [3.1, 2.68, 36.39], [4.74, 1.96, 35.81], [2.15, 4.19, 35.81], [3.79, 4.94, 35.23], [1.19, 5.71, 35.23], [1.89, 3.41, 34.15], [4.5, 2.75, 34.15], [2.62, 5.71, 33.07], [0.02, 4.94, 33.06], [1.66, 4.22, 32.46], [4.26, 1.98, 32.49], [0.71, 2.71, 31.9], [3.31, 3.49, 31.9], [4.01, 5.69, 30.74], [1.45, 4.95, 30.75], [4.75, 3.49, 29.64], [2.2, 2.71, 29.74], [3.8, 1.95, 29.12], [1.2, 4.16, 29.04], [2.92, 4.91, 28.53], [0.34, 5.78, 28.57], [1.14, 3.2, 27.47], [3.88, 2.2, 27.35], [3.55, 10.22, 39.47], [0.95, 9.4, 39.46], [2.63, 8.65, 39.18], [0.04, 6.48, 39.18], [1.68, 7.17, 38.63], [4.27, 7.96, 38.63], [4.99, 10.18, 37.45], [2.39, 9.45, 37.46], [0.51, 7.96, 36.39], [3.1, 7.18, 36.39], [4.74, 6.45, 35.81], [2.15, 8.69, 35.81], [3.79, 9.43, 35.23], [1.19, 10.2, 35.23], [1.89, 7.9, 34.15], [4.5, 7.24, 34.15], [2.62, 10.2, 33.07], [0.02, 9.43, 33.06], [1.67, 8.67, 32.51], [4.26, 6.42, 32.45], [0.73, 7.15, 31.92], [3.31, 7.94, 31.92], [4.04, 10.13, 30.9], [1.43, 9.48, 30.88], [4.79, 7.92, 29.82], [2.2, 7.14, 29.65], [3.85, 6.5, 28.94], [1.2, 8.67, 29.23], [2.87, 9.45, 28.77], [0.21, 10.2, 28.76], [1.17, 8.19, 27.51], [3.95, 7.68, 27.53], [3.55, 1.24, 39.47], [0.95, 0.41, 39.46], [2.63, 13.14, 39.18], [0.04, 10.98, 39.18], [1.68, 11.66, 38.63], [4.28, 12.45, 38.63], [4.99, 1.19, 37.45], [2.39, 0.47, 37.46], [0.51, 12.45, 36.39], [3.1, 11.67, 36.39], [4.74, 10.95, 35.81], [2.15, 13.18, 35.81], [3.79, 0.45, 35.23], [1.19, 1.22, 35.23], [1.89, 12.39, 34.15], [4.5, 11.73, 34.15], [2.62, 1.22, 33.07], [0.02, 0.45, 33.06], [1.67, 13.19, 32.51], [4.26, 10.94, 32.52], [0.72, 11.67, 31.97], [3.33, 12.47, 31.97], [4.0, 1.21, 30.84], [1.48, 0.52, 30.88], [4.7, 12.49, 29.84], [2.14, 11.68, 29.89], [3.78, 10.97, 29.25], [1.17, 13.16, 29.26], [2.8, 0.39, 28.64], [0.34, 1.25, 28.77], [0.75, 12.34, 27.72], [3.43, 11.6, 27.62]], "largest_force_eV_per_A": 0.031}, "notes_on_the_results": {"warnings": ["HfZrO₄'s bare levels, and so the dipole, are those of its partly filled plane, and may be far from a real surface's. So may the line-up, where the crystals hardly bond."]}, "run_times": ["structure search with the learned potential PET-MAD and D3 (216 atoms): 489 s on 16 vCPUs (AMD EPYC).", "r²SCAN+rVV10 potentials and edges of a bulk crystal in our DFT code (12 atoms): 6 s on 16 vCPUs (AMD EPYC).", "HSE06 band edges of a bulk crystal in our DFT code (12 atoms): 9 s on 16 vCPUs (AMD EPYC).", "r²SCAN+rVV10 relaxation of a slab in our DFT code, 7 runs (96 to 216 atoms): 178 to 1,858 s each on 16 vCPUs (Intel Xeon).", "r²SCAN+rVV10 single point of a slab in our DFT code, 3 runs (216 atoms): 438 to 1,215 s each on 60 vCPUs (AMD EPYC, Intel Xeon).", "r²SCAN+rVV10 single point of a slab in our DFT code, 4 runs (96 to 120 atoms): 232 to 576 s each on 16 vCPUs (AMD EPYC, Intel Xeon)."]}